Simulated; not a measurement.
{"property": "nucleation of a metal on a surface: a small cluster, flat against heaped", "metal": "Ru", "atoms": 2, "substrate": "α-cristobalite SiO₂(101) with 4.9 single silanols per nm²", "series": ["Ru clusters on α-cristobalite SiO₂(101) with 4.9 single silanols per nm², by the number of atoms", "Clusters of 2 atoms on α-cristobalite SiO₂(101) with 4.9 single silanols per nm², by the metal", "Clusters of 2 Ru atoms, by the substrate"], "slab": "The slab was cut from the bulk crystal, with two sheets of tetrahedra. Its lowest layers are held at the bulk's places, and their cut bonds are capped with H. Its top was annealed with the learned potential PET-MAD-S 1.6, and r²SCAN+rVV10 then chose among several forms. Its cell has 112 atoms.", "method": "Plane-wave PAW DFT, with a dipole correction, a 2×2 k-mesh and 0.03 eV of Gaussian smearing, from which the energies are extrapolated to none. r²SCAN+rVV10 (cutoff 570 eV) chose the structures. PBEsol (510 eV) and rev-vdW-DF2 (510 eV) relaxed those again wherever they give a value, with no wider search. All are on r²SCAN+rVV10's lattice. HSE06+D3(BJ) (510 eV) gives single points on r²SCAN+rVV10's structures. In the DFT code each final energy had a search for lower electronic states with collinear spins, which doesn't try every magnetic order. There is no spin–orbit, zero-point or thermal term, and no vibrations were calculated. The free atom is in each method's lowest state, which needn't be the real atom's.", "search": "The learned potentials PET-MAD-S v1.6.0 and PET-OMat-S v1.0.0 (with D3) and a third one relaxed 350 random, grown and altered starts, and any that split or came within 4.3 Å of its periodic image was dropped. r²SCAN+rVV10 at 450 eV on a 1×1 k-mesh shifted off Γ began to relax 18 of their low structures, and went on with 9, of which 5 had the full settings. A potential also chose some of the relaxations' steps, but every structure here ends on DFT's own forces (at most 0.06 eV/Å, or 0.08 in the other relaxed methods).", "definitions": "A cluster is heaped if an atom sits on top of others, or stands over 1.2 Å above one and clearly further from the slab, so an upright one counts. Any other is called flat, and can be tilted, puckered or even three-dimensional. Either may be a saddle. One under which a bond of the slab has parted counts apart, as reacted. Reactions, alloying and defects weren't searched for. But for their difference, the energies are of the lower of flat and heaped, and a positive binding is a gain.", "known_errors": "This method missed our own marks against measurements. In r²SCAN+rVV10, dimers' binding on metals had a median error of 47% (0.09 eV; always guessing the measured median gives 34%), too strong in 6 of 14, with the right sign in 10 of 11 changes over 0.1 eV. Lone atoms' binding, nearly all on metals, had a median error of 26% (0.53 eV; always guessing the measured median gives 15%), too strong in 21 of 26, with the right sign in 48 of 62 changes over 0.1 eV. Whether the flat cluster of six is the lower gave the observed wetting in 50 of 59 pairs, and wrongly said 'wets' in 9 and 'does not wet' in 0, while guessing that metals alone are wetted gets 50. No nitride, silica or passivated face was among these. A search of twice the effort from another seed, on 25 random pairs of this sort, ended over 0.1 eV lower for 8 of 129 structures and as much higher for 1 (by at most 1.2 eV, or 11% of that one's binding against free atoms). It found 6 forms that the first hadn't, and missed 3. With a denser mesh (and a metal one layer thicker) or a wider sheet, the binding per atom of 12 clusters of four against free atoms moved by at most 0.09 eV (2%). Heaped less flat moved by at most 0.11 eV (10% of its mean size), but for one case whose new search missed the lowest heap, by 2.0 eV.", "doubts": ["Some of these results are doubtful; see the notes after them."], "note": "Its flat form's atoms differ in height by 1.2 Å, so that form isn't a level layer.", "energies_eV": {"heaped less flat, for the whole cluster (positive if flat is lower)": {"r²SCAN+rVV10": -0.04, "rev-vdW-DF2": -0.02, "HSE06+D3(BJ)": -0.03}, "binding per atom, against lone adatoms": {"r²SCAN+rVV10": 1.28, "PBEsol": 1.5, "rev-vdW-DF2": 1.58, "HSE06+D3(BJ)": 1.12}, "binding of the last atom, against a lone adatom": {"r²SCAN+rVV10": 2.55, "PBEsol": 2.99, "rev-vdW-DF2": 3.16, "HSE06+D3(BJ)": 2.24}, "energy per atom over the bulk metal": {"r²SCAN+rVV10": 4.63, "PBEsol": 5.02, "rev-vdW-DF2": 4.71}, "binding per atom, against free atoms": {"r²SCAN+rVV10": 2.04, "PBEsol": 2.74, "rev-vdW-DF2": 2.45, "HSE06+D3(BJ)": 1.62}}, "agreement_on_the_sign": {"heaped less flat, for the whole cluster (positive if flat is lower)": "too close to tell, as a value is within 0.05 eV of zero", "binding per atom, against lone adatoms": "all 4 methods agree"}, "changes_of_form": ["In PBEsol the flat cluster became heaped."], "reacted_over_the_lowest_intact_in_r²SCAN+rVV10_eV": -0.93, "structures_in_r²SCAN+rVV10": {"surface_cell_ang": [[12.86, 0.0], [-2.05, 12.69]], "flat": {"shape": "a line", "raised_atoms": 0, "distances_between_neighbours_ang": [2.13], "each_atom's_nearest_in_the_slab_ang": ["O 2.24, O 2.40", "H 2.62"], "heights_over_the_clean_slab's_highest_atom_but_H_ang": [0.76, 1.95], "largest_move_of_a_slab_atom_but_H_ang": 0.35, "bader_charge_e": 0.09, "atoms'_Hirshfeld_moments_muB": [1.7, 2.3], "moment_of_the_cell_muB": 4.0, "highest_filled_and_lowest_empty_level_on_the_mesh_from_the_vacuum_eV": [-4.21, -3.27], "binding_within_the_cluster_lifted_off_and_frozen_eV": 2.78, "binding_of_that_frozen_cluster_to_the_slab_eV": 1.25, "distance_to_its_periodic_image_ang": 11.3, "atoms_from_its_middle_ang": ["Ru 0.80 0.37 -0.60", "Ru -0.80 -0.37 0.60"], "nearest_slab_atoms_ang": ["O 2.17 -1.05 -1.64", "O 1.94 2.35 -1.32", "H -1.42 1.63 -0.97", "H 3.09 -1.05 -1.32", "H 2.24 2.82 -0.54", "O -1.00 0.13 -3.28", "O -1.75 2.21 -1.71"]}, "heaped": {"shape": "a line", "raised_atoms": 1, "distances_between_neighbours_ang": [2.14], "each_atom's_nearest_in_the_slab_ang": ["H 2.43", "O 2.26, O 2.37, H 2.55, H 2.60"], "heights_over_the_clean_slab's_highest_atom_but_H_ang": [2.5, 0.88], "largest_move_of_a_slab_atom_but_H_ang": 0.33, "bader_charge_e": 0.1, "atoms'_Hirshfeld_moments_muB": [2.3, 1.6], "moment_of_the_cell_muB": 4.0, "highest_filled_and_lowest_empty_level_on_the_mesh_from_the_vacuum_eV": [-4.42, -3.36], "binding_within_the_cluster_lifted_off_and_frozen_eV": 2.77, "binding_of_that_frozen_cluster_to_the_slab_eV": 1.3, "distance_to_its_periodic_image_ang": 11.7, "atoms_from_its_middle_ang": ["Ru -0.63 0.31 0.81", "Ru 0.63 -0.31 -0.81"], "nearest_slab_atoms_ang": ["O 1.67 1.53 -1.63", "O 1.92 -1.91 -1.98", "H -1.57 0.99 -1.33", "H 1.55 2.07 -0.84", "H 2.85 -1.89 -1.69", "O -1.26 -0.73 -3.52"]}, "reacted": {"shape": "a line", "distances_between_neighbours_ang": [2.28], "each_atom's_nearest_in_the_slab_ang": ["O 2.16, O 2.25, O 2.26, H 2.41", "H 1.62, O 2.43"], "heights_over_the_clean_slab's_highest_atom_but_H_ang": [0.01, 0.7], "slab_bonds_parted": {"H–O": 1}, "largest_move_of_a_slab_atom_but_H_ang": 0.41, "bader_charge_e": 0.98, "atoms'_Hirshfeld_moments_muB": [1.8, 2.0], "moment_of_the_cell_muB": 4.0, "highest_filled_and_lowest_empty_level_on_the_mesh_from_the_vacuum_eV": [-4.69, -3.16], "distance_to_its_periodic_image_ang": 11.4, "atoms_from_its_middle_ang": ["Ru 0.62 0.89 -0.35", "Ru -0.62 -0.89 0.35"], "nearest_slab_atoms_ang": ["H 0.41 -0.75 1.59", "O 1.89 2.63 -0.47", "O 2.29 -0.61 -0.58", "O -1.07 2.35 -0.66", "H 1.82 -1.16 0.10", "O -1.83 -1.58 -1.64", "O -0.69 0.69 -2.60", "H -0.74 3.24 -0.46", "Si -1.54 2.01 -2.22", "Si -0.80 -0.93 -2.74", "Si 2.16 -1.18 -2.13", "O 0.65 -1.60 -2.55", "Si 2.21 3.54 -1.71"]}}, "states_in_HSE06+D3(BJ)": {"flat": {"moment_of_the_cell_muB": 4.0, "highest_filled_and_lowest_empty_level_on_the_mesh_from_the_vacuum_eV": [-4.32, -2.64]}, "heaped": {"moment_of_the_cell_muB": 4.0, "highest_filled_and_lowest_empty_level_on_the_mesh_from_the_vacuum_eV": [-4.52, -2.74]}, "clean slab": {"band_edges_from_the_vacuum_on_a_2x2_mesh_through_Gamma_eV": [-9.17, -1.4]}, "D3's_part_of_heaped_less_flat_which_can_jump_with_coordination_eV": 0.07}, "lone_adatom": {"binding_against_the_free_atom_eV": {"r²SCAN+rVV10": 0.76, "PBEsol": 1.25, "rev-vdW-DF2": 0.87, "HSE06+D3(BJ)": 0.5}, "in_r²SCAN+rVV10": {"each_atom's_nearest_in_the_slab_ang": ["H 2.09, O 2.15, O 2.22"], "heights_over_the_clean_slab's_highest_atom_but_H_ang": [0.31], "largest_move_of_a_slab_atom_but_H_ang": 0.51, "bader_charge_e": 0.16, "atoms'_Hirshfeld_moments_muB": [1.9], "moment_of_the_cell_muB": 2.0, "highest_filled_and_lowest_empty_level_on_the_mesh_from_the_vacuum_eV": [-3.61, -1.99]}}, "free_atom's_unpaired_electrons": {"r²SCAN+rVV10": 4.0, "PBEsol": 4.0, "rev-vdW-DF2": 4.0, "HSE06+D3(BJ)": 4.0}, "bulk_metal_cohesive_energy_eV": {"r²SCAN+rVV10": 6.67, "PBEsol": 7.77, "rev-vdW-DF2": 7.16}, "clean_slab_in_r²SCAN+rVV10": {"band_edges_from_the_vacuum_on_a_2x2_mesh_through_Gamma_eV": [-8.31, -1.59]}, "notes_on_the_results": {"doubts": ["Under the lone adatom, a slab atom over 4.5 Å away moved by 1.4 Å, so its energy may include a change of the surface itself.", "With 1 and 2 Ru a reacted structure lies lower in r²SCAN+rVV10, so the intact ones that the energies use are only metastable."]}, "run_times": ["relaxations with a learned potential, and not DFT, 6 runs (113 to 114 atoms): 1 to 13 s each on one shared H100.", "search for a cluster's structures on the learned potential PET-MAD-S v1.6.0, 2 runs (113 to 114 atoms): 679 to 1,215 s each on 8 vCPUs (AMD EPYC).", "search for a cluster's structures on the learned potential PET-OMat-S v1.0.0, 2 runs (113 to 114 atoms): 859 to 1,380 s each on 8 vCPUs (AMD EPYC).", "r²SCAN+rVV10 points of a first look at a cluster, in the DFT code, 17 runs (113 to 114 atoms): 211 to 560 s each on 8 vCPUs (AMD EPYC, Intel Xeon).", "r²SCAN+rVV10 points of a first look at a cluster (first steps chosen on PET-MAD-S v1.6.0, corrected to them), in the DFT code, 7 runs (113 to 114 atoms): 236 to 492 s each on 8 vCPUs (AMD EPYC).", "r²SCAN+rVV10 points of a first look at a cluster (first steps chosen on PET-OMat-S v1.0.0, corrected to them), in the DFT code, 5 runs (113 to 114 atoms): 362 to 598 s each on 8 vCPUs (AMD EPYC).", "r²SCAN+rVV10 points that relax a cluster, in the DFT code, 11 runs (113 to 114 atoms): 142 to 408 s each on 8 vCPUs (AMD EPYC).", "r²SCAN+rVV10 points that relax a cluster (first steps chosen on PET-MAD-S v1.6.0, corrected to them), in the DFT code, 2 runs (113 to 114 atoms): 101 to 269 s each on 8 vCPUs (AMD EPYC).", "r²SCAN+rVV10 points that relax a cluster (first steps chosen on PET-OMat-S v1.0.0, corrected to them), in the DFT code (114 atoms): 392 s on 8 vCPUs (AMD EPYC).", "r²SCAN+rVV10 points that relax a cluster, with the search for lower states, in the DFT code, 6 runs (113 to 114 atoms): 297 to 868 s each on 16 vCPUs (AMD EPYC).", "r²SCAN+rVV10 points that relax a cluster, with the search for lower states (first steps chosen on PET-OMat-S v1.0.0, corrected to them), in the DFT code (114 atoms): 381 s on 16 vCPUs (AMD EPYC).", "PBEsol points that relax a cluster, with the search for lower states, in the DFT code, 4 runs (113 to 114 atoms): 223 to 632 s each on 16 vCPUs (AMD EPYC).", "rev-vdW-DF2 points that relax a cluster, with the search for lower states, in the DFT code, 3 runs (113 to 114 atoms): 209 to 347 s each on 16 vCPUs (AMD EPYC).", "HSE06+D3(BJ) single point of a cluster on its slab, with the search for lower states, in the DFT code, 2 runs (113 to 114 atoms): 63 to 143 s each on one H200.", "r²SCAN+rVV10 single points of a cluster lifted off its slab, with the search for lower states, in the DFT code, 2 runs (2 atoms): 153 to 187 s each on 8 vCPUs (AMD EPYC).", "HSE06+D3(BJ) single point of a cluster on its slab, with the search for lower states, in the DFT code (114 atoms): 144 s on one H100.", "r²SCAN+rVV10 relaxation of a clean slab (112 atoms): 195 s on 16 vCPUs (AMD EPYC).", "test of whether clusters break a slab's bonds, on the learned potential PET-MAD-S v1.6.0 (116 atoms): 363 s on 4 vCPUs (AMD EPYC).", "test of whether clusters break a slab's bonds, on the learned potential PET-OMat-S v1.0.0 (116 atoms): 282 s on 4 vCPUs (AMD EPYC).", "drawing of a cluster's random starts, 14 runs (113 to 118 atoms): 1 to 3 s each on 4 vCPUs (AMD EPYC).", "r²SCAN+rVV10 points that relax a cluster, with the search for lower states (first steps chosen on PET-MAD-S v1.6.0, corrected to them), in the DFT code (113 atoms): 477 s on 16 vCPUs (AMD EPYC).", "PBEsol relaxation of a clean slab, 2 runs (112 atoms): 44 to 84 s each on 16 vCPUs (AMD EPYC).", "rev-vdW-DF2 relaxation of a clean slab, 2 runs (112 atoms): 49 to 113 s each on 16 vCPUs (AMD EPYC).", "r²SCAN+rVV10 single point of a clean slab, with the search for lower states, in the DFT code (112 atoms): 94 s on 16 vCPUs (AMD EPYC).", "r²SCAN+rVV10 states of a free atom in the DFT code (1 atoms): 60 s on 8 vCPUs (AMD EPYC).", "r²SCAN+rVV10 relaxation of a bulk metal in the DFT code (2 atoms): 21 s on 8 vCPUs (AMD EPYC).", "r²SCAN+rVV10 single point of a clean slab, for its band edges, in the DFT code (112 atoms): 8 s on one H200.", "PBEsol single point of a clean slab, with the search for lower states, in the DFT code (112 atoms): 57 s on 16 vCPUs (AMD EPYC).", "PBEsol states of a free atom in the DFT code (1 atoms): 14 s on 8 vCPUs (AMD EPYC).", "PBEsol relaxation of a bulk metal in the DFT code (2 atoms): 10 s on 8 vCPUs (AMD EPYC).", "rev-vdW-DF2 single point of a clean slab, with the search for lower states, in the DFT code (112 atoms): 94 s on 16 vCPUs (AMD EPYC).", "rev-vdW-DF2 states of a free atom in the DFT code (1 atoms): 30 s on 8 vCPUs (AMD EPYC).", "rev-vdW-DF2 relaxation of a bulk metal in the DFT code (2 atoms): 11 s on 8 vCPUs (AMD EPYC).", "HSE06+D3(BJ) single point of a clean slab, with the search for lower states, in the DFT code (112 atoms): 38 s on one H200.", "HSE06+D3(BJ) states of a free atom in the DFT code (1 atoms): 48 s on 8 vCPUs (AMD EPYC).", "HSE06+D3(BJ) single point of a clean slab, for its band edges, in the DFT code (112 atoms): 12 s on one H200."]}